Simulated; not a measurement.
{"reaction": "HfCp2Cl2 + HOSiH2OSiH2OH → Hf(OSiH2OSiH2OH)CpCl2 + CpH", "site": "HOSiH2OSiH2OH stands for a pair of neighbouring silanols. The surface is silica.", "what": "Exchange. It breaks Hf–C and H–O, and makes Hf–O and H–C.", "abbreviations": {"CpH": "cyclopentadiene, C5H6", "Cp": "cyclopentadienyl, C5H5"}, "about": "In area-selective deposition, unwanted growth often starts at a few sites or flaws of the surface that should stay bare. This is one first reaction at such a site, of a precursor, a fragment of one, an inhibitor, a co-reactant or a by-product. The second reactant is a small molecule that stands for one site of a surface, and its other groups only cap the bonds that would go on into the solid. It's free in the gas, so it lacks the solid's stiffness, crowding and neighbouring sites, and a cap that bends round and binds can set a value or a trend. Each molecule is taken as a monomer, though some dimerise, as many of Al's do. The entropies and rates are those of two free molecules, so they don't give a chance of sticking to a surface. The reaction was listed by rule, so the same pair may react faster in another way, and its molecules may never have been made. A complex may be held by a cap, and needn't be the lowest. Formulas show which atoms were joined at the start, and no multiple bonds.", "method": {"program": "PySCF 2.15.1, in Gaussian basis sets with density fitting. Elements beyond Kr have scalar-relativistic core potentials, and lighter ones no relativity.", "search": "The learned potential OrbMol-v2 searched each molecule's shapes, conformers and spins. It sought the path from random guesses with the bonds half made, and by drawing the free molecules together, and followed each saddle down on both sides. Isomers of one complex are taken to interconvert freely.", "structures": "The lowest few forms of each molecule and the lowest path's saddles were relaxed in ωB97X-D3(BJ), in def2-TZVP with def2-SVP on C and H. So were that path's intermediates, and the reactants' complex and the deepest one where the potential binds them by over 34 kJ/mol, in one whole spin. That functional also gave the harmonic vibrations (by finite differences), the dipoles, the Mayer bond orders and the Hirshfeld charges, whose free atoms are spherical, spin-restricted Hartree–Fock ones.", "energies": "Single points on those structures in def2-TZVPD, with no counterpoise correction. ωB97M-V is the main method, and each molecule has the spin that is lowest in it. Open shells are unrestricted, and so is a singlet saddle, pair's complex or molecule with a partly filled d shell, where ωB97X-D3(BJ) finds that lower. Those states were tested for stability only in that functional, from which the others start. The d⁰ molecules of Cr, Ru and Os were tested too, unless a doubt says otherwise, but are taken as open shells only where all four functionals prefer that by 8 kJ/mol or more, since exact exchange favours it. Other singlet molecules are restricted and untested. r²SCAN has no exact exchange, and usually puts barriers too low. Spin–orbit coupling is left out, but for the levels of free O, OH and halogen atoms, which are from separate first-order PBE0 runs in our DFT code.", "thermal_terms": "Ideal gases at 1 bar, of rigid rotors with unscaled harmonic vibrations, each in one conformer. The entropy of modes under about 100 cm⁻¹ is damped by Grimme's formula. All the methods share these terms.", "rates": "Transition-state theory from the free reactants over each saddle, with Eckart's tunnelling. That is in series with their meeting, as hard spheres 5 Å across, and with the products' parting, by detailed balance with such a meeting (or for a single product, with its falling apart at kT/h). They're forward rates, in the limit of high pressure, with any complex in a steady state. An error of 10 kJ/mol changes one eightfold at 300 °C. The shared entropies' error can be tenfold too, and isn't in the spread."}, "known_errors": ["Against measurements on small molecules, ωB97M-V missed three of our five marks. Its reaction enthalpies are off by 7 kJ/mol on average (8%) in 27 cases with no transition metal, which passed, and by 20 (24%) in 14 with one, which missed. Its 16 rates of abstraction are off threefold on average, which passed. Its 12 other rates are off twentyfold, and their changes between like cases by 106%, which missed. The worst are its only two of transition metals: Ti(NMe2)4 with NH3 is ten million times too slow, for no known reason, and Fe(CO)4 with H2, which changes spin, 20,000 times too fast. Its 20 activation energies are off by 7 kJ/mol (42%), which missed. In that order CCSD(T), which lacks that Ti case, is off by 6%, 16%, elevenfold, eightfold and 21%. Four more cases have no calculated rate. Nearly all the rates are of silanes and germanes, and none is of Mo, W, Ru, Rh or Ir, nor of an exchange between centres, a silylation, an addition to an oxo or a transfer of O.", "In 47 random cases with a rate, most of them small, a separate search from other random starts gave one over ten times higher in 1 (2%), by 300,000 times, and over ten times lower in 2.", "DFT refines only the potential's lowest saddle for a stage, unless that fails. ", "No site's model was checked against a measurement on a surface. So a small difference between two sites may be chance."], "molecules": {"HfCp2Cl2": {"spin": "singlet", "reacting_bonds": ["Hf–C 2.48 Å, order 0.39; summed over that group's 5 donor atoms, 1.80"], "charges_e": ["Hf +0.51"], "dipole_D": 4.73, "symmetry_number": 2}, "HOSiH2OSiH2OH": {"spin": "singlet", "reacting_bonds": ["H–O 0.97 Å, order 0.93"], "dipole_D": 2.44, "symmetry_number": 1}, "Hf(OSiH2OSiH2OH)CpCl2": {"search": "This form is from a further search, which drew its ligands' loose donor atoms to the metal. It's 5 kJ/mol under the first search's in ωB97M-V, from which the path was sought.", "spin": "singlet", "reacting_bonds": ["Hf–O 1.97 Å, order 0.94"], "charges_e": ["Hf +0.62"], "dipole_D": 5.23, "symmetry_number": 1}, "CpH": {"spin": "singlet", "reacting_bonds": ["H–C 1.11 Å, order 0.92"], "dipole_D": 0.49, "symmetry_number": 2}}, "reaction_enthalpy_at_298_K_kJ_mol": {"ωB97M-V": -36.5, "PW6B95-D3(BJ)": -28.2, "PBE0-D3(BJ)": -29.3, "r²SCAN-D4": -42.1, "range": "13.9 kJ/mol, 41% of their mean size", "signs": "agree"}, "of_which_zero_point_kJ_mol": -3.1, "reaction_entropy_at_298_K_J_mol_K": -16.1, "ωB97M-V_reaction_free_energy_at_1_bar_kJ_mol": {"100 °C": -30.3, "200 °C": -28.3, "300 °C": -26.1, "400 °C": -23.9}, "paths": [{"whole_spin": "singlet", "tries": 224, "path": "The lowest found. A lower one may exist.", "stages": [{"saddle_between": "the reactants' complex and the products' complex, by descents on the potential, whose saddle is like this one", "imaginary_mode_cm-1": "1248i", "enthalpy_over_the_free_reactants_at_298_K_kJ_mol": {"ωB97M-V": 39.8, "PW6B95-D3(BJ)": 42.0, "PBE0-D3(BJ)": 32.9, "r²SCAN-D4": 21.6, "range": "20.4 kJ/mol, 60% of their mean size", "signs": "agree"}, "of_which_zero_point_kJ_mol": -9.9, "entropy_at_298_K_J_mol_K": -211.9, "parting": ["Hf–C 2.54 Å, order 0.47; summed over that group's 5 donor atoms, 0.82", "H–O 1.28 Å, order 0.32"], "forming": ["Hf–O 2.09 Å, order 0.65", "H–C 1.37 Å, order 0.50"], "charge_on_the_first_reactants_atoms_e": 0.15, "structure_Å": "Hf 0.00 0.00 0.00; C -1.06 -0.34 -2.93; H -1.94 -0.98 -2.87; C -0.85 0.87 -2.24; H -1.62 1.43 -1.70; C 0.43 1.41 -2.65; H 0.88 2.34 -2.30; C 1.01 0.52 -3.53; H 2.00 0.60 -3.97; C 0.13 -0.64 -3.65; H 0.23 -1.43 -4.40; C -1.22 -0.70 2.03; H -0.78 -0.38 2.99; C -0.89 -1.88 1.32; H -0.17 -2.63 1.64; C -1.62 -1.88 0.11; H -1.57 -2.64 -0.67; C -2.40 -0.69 0.07; H -3.07 -0.39 -0.73; C -2.15 0.03 1.27; H -2.58 1.00 1.53; Cl -0.03 2.35 0.52; Cl 1.95 -0.24 1.41; O 3.19 1.91 -0.77; H 2.66 1.98 0.03; Si 4.30 0.71 -0.86; H 5.27 1.14 -1.89; H 4.95 0.46 0.44; O 3.66 -0.70 -1.41; Si 2.57 -1.89 -1.28; H 2.79 -2.73 -0.09; H 2.66 -2.71 -2.52; O 1.02 -1.31 -1.27; H 0.60 -1.14 -2.46"}], "lowest_complexes_found": [{"what": "the products' complex", "enthalpy_over_the_free_reactants_at_298_K_kJ_mol": {"ωB97M-V": -71.7, "PW6B95-D3(BJ)": -69.6, "PBE0-D3(BJ)": -61.2, "r²SCAN-D4": -71.1, "range": "10.5 kJ/mol, 15% of their mean size", "signs": "agree"}, "entropy_at_298_K_J_mol_K": -196.5, "parting": ["Hf–C 3.39 Å, order 0.10; summed over that group's 5 donor atoms, 0.17", "H–O 2.64 Å, order 0.00"], "forming": ["Hf–O 1.98 Å, order 0.93", "H–C 1.10 Å, order 0.91"], "other_bonds_between_the_two": ["Hf–O 2.35 Å, order 0.32"], "charge_on_the_first_reactants_atoms_e": 0.12}, {"what": "the reactants' complex", "enthalpy_over_the_free_reactants_at_298_K_kJ_mol": {"ωB97M-V": -46.6, "PW6B95-D3(BJ)": -48.2, "PBE0-D3(BJ)": -47.9, "r²SCAN-D4": -44.5, "range": "3.7 kJ/mol, 8% of their mean size", "signs": "agree"}, "entropy_at_298_K_J_mol_K": -188.7, "parting": ["Hf–C 2.46 Å, order 0.42; summed over that group's 5 donor atoms, 1.96", "H–O 0.97 Å, order 0.89"], "forming": ["Hf–O 4.17 Å, order 0.03", "H–C 3.19 Å, order 0.00"], "charge_on_the_first_reactants_atoms_e": 0.16}]}], "rates": {"°C": [100, 200, 300, 400], "log10_rate_constant_cm3_per_molecule_and_s": {"ωB97M-V": [-22.6, -21.5, -20.7, -20.1], "PW6B95-D3(BJ)": [-22.9, -21.7, -20.9, -20.3], "PBE0-D3(BJ)": [-21.7, -20.7, -20.1, -19.6], "r²SCAN-D4": [-20.1, -19.5, -19.0, -18.7], "range": [2.8, 2.2, 1.9, 1.6]}, "ωB97M-V_log10_chance_per_collision": [-13.0, -11.9, -11.2, -10.6], "ωB97M-V_limited_at_300_°C_by": "a saddle", "ωB97M-V_tunnelling_factor_at_the_highest_saddle": [3.0, 1.9, 1.6, 1.4]}, "doubts": ["Some of these results are doubtful; see the notes after them."], "notes_on_the_results": {"doubts": ["In the product the new group has bent back and binds the metal again (Hf–O 2.38 Å, order 0.31), which lowers its enthalpy and entropy. A surface may not allow that, unless it's by a neighbouring group of the site itself.", "The proton passes straight from the first OH. "]}, "run_times": ["search over shapes, conformers and spins, with the learned potential OrbMol-v2, 4 runs (11 to 23 atoms): 20 to 182 s each on 4 vCPUs (AMD EPYC, Intel Xeon).", "ωB97X-D3(BJ) relaxations and vibrations, and single points in four functionals, in PySCF, 3 runs (23 atoms): 2,091 to 4,021 s each on 16 vCPUs (AMD EPYC, Intel Xeon).", "ωB97X-D3(BJ) relaxations and vibrations, and single points in four functionals, in PySCF (11 atoms): 267 s on 8 vCPUs (AMD EPYC).", "ωB97X-D3(BJ) relaxations and vibrations, and single points in four functionals, in PySCF (11 atoms): 154 s on 4 vCPUs (AMD EPYC).", "search for a reaction's path, with the learned potential OrbMol-v2, 2 runs (34 atoms): 1,830 to 1,886 s each on 16 vCPUs (AMD EPYC).", "ωB97X-D3(BJ) saddle search and vibrations, and single points in four functionals, in PySCF (34 atoms): 5,104 s on 32 vCPUs (AMD EPYC).", "ωB97X-D3(BJ) relaxation of a complex, its vibrations, and single points in four functionals, in PySCF, 2 runs (34 atoms): 5,766 to 7,949 s each on 32 vCPUs (AMD EPYC).", "search for forms with a further donor on the metal, with the learned potential OrbMol-v2 (23 atoms): 73 s on 8 vCPUs (Intel Xeon)."]}